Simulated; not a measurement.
{"formula": "Y6CoTe5", "space_group": "C2/m", "property": "orbital make-up of the electronic states", "method": {"name": "r²SCAN+rVV10, with Löwdin's projections of the states", "program": "our DFT code", "known_error": "In our tests on 61 crystals, our DFT code and VASP agreed within 0.05 eV on a centre and 1 point on a share nine times in ten, but another choice of orbitals often changes a share by 10 to 60% of itself, and typically moves a centre by 0.1 eV, or by 0.3 for an early metal's d and 0.7 for a metal's p."}, "notes": ["Our DFT code projects the states on free atoms' orbitals, made orthogonal by Löwdin's method, and our own script averages over energy, so counts and shares are approximate.", "A shell's centre is the mean energy of the middle 80% of its filled states, over all its element's atoms, and its marks are the means around their 10% and 90% points. Its count includes its share of the bonds, so a formally empty shell has one too.", "Energies are from the Fermi level, and states are counted down to −12 eV, or −17 for Y 4d, Te 5s and Te 5p. A shell may have gaps between its marks, so its centre is a mean and needn't be a level. Weight in a distant band can pull a mark far out, and the centre too.", "Densities of states are of both spins, and are converged to about 5%, except beside narrow peaks and in dips. Those at the Fermi level are averaged over about 0.1 eV, so beside a steep edge they take in its tail.", "The rest of the states lies in shells that aren't named, such as most elements' outer s, or in no orbital, as between the atoms. Most metals' empty p shells aren't projected on, so their neighbours' counts and shares take in part of that weight.", "The d shell of Y is wide enough to take in part of the neighbours' states, so its weight in the filled states and at the Fermi level can be too high.", "These states are calculated without spin–orbit coupling, which would split Te 5p.", "The remaining notes are on the crystal's structure and ground state.", "r²SCAN+rVV10 can give a metal moments that are too large, or that the real one lacks, and can choose the wrong order."], "values": {"filled_shells": {"Y 4d": {"electrons_per_atom": 2.1, "centre_eV": -2.64, "lower_mark_eV": null, "upper_mark_eV": -0.4}, "Co 3d": {"electrons_per_atom": 7.8, "centre_eV": -1.84, "lower_mark_eV": -2.3, "upper_mark_eV": -1.5}, "Te 5s": {"electrons_per_atom": 1.7, "centre_eV": -12.28, "lower_mark_eV": -12.7, "upper_mark_eV": -11.8}, "Te 5p": {"electrons_per_atom": 4.6, "centre_eV": -3.91, "lower_mark_eV": -5.2, "upper_mark_eV": -2.7}}, "states_at_the_fermi_level_per_eV_per_atom": 0.21, "mean_states_per_eV_per_atom_in_ranges_from_the_fermi_level": {"−1.5 to 0 eV": 0.36, "−0.3 to 0 eV": 0.34, "0 to 0.3 eV": 0.38, "0 to 1.5 eV": 0.51}, "shares_at_the_fermi_level_percent": {"Y 4d": 71, "Co 3d": 7, "Te 5p": 6, "the rest": 15}, "states_at_the_fermi_level_per_eV_per_atom_of_its_element": {"Y 4d": 0.3, "Co 3d": 0.19, "Te 5s": 0.002, "Te 5p": 0.033}}, "structure": {"cell": {"a": 7.528, "b": 13.003, "c": 7.464, "beta": 109.84}, "sites": [["Y", "4i", 0.213, 0, 0.7702], ["Y", "8j", 0.2129, 0.1438, 0.2158], ["Co", "2a", 0, 0, 0], ["Te", "2d", 0, 0.5, 0.5], ["Te", "4g", 0, 0.3359, 0], ["Te", "4h", 0, 0.1807, 0.5]], "relaxed_in": "r²SCAN+rVV10", "starting_structure": "a guess, made by putting other elements into another crystal's structure, and relaxing or resizing it with learned potentials"}, "ground_state": {"method": "r²SCAN+rVV10", "program": "our DFT code", "energy_above_hull_meV_per_atom": 0, "magnetic_order": "antiferromagnetic"}, "notes_on_the_results": {"notes": ["Part of Y 4d lies far down, among the s bands, which pull its lower mark down to −7.5 eV, so that isn't given as a value.", "Within 1.5 eV of the Fermi level the density of states, per eV and atom and averaged over about 0.1 eV, is highest (1.12) at the lower end of that range. Unaveraged, it is under 0.002, as in a gap or a very light band, from about −1.40 to −0.95 eV."]}, "run_times": {"this_property": ["Our DFT code, r²SCAN+rVV10 single point with density of states (24 atoms, 108 k-points, 500-point k-mesh for the density of states, spin-polarised): 4.5 min on 16 vCPUs (AMD EPYC)."]}}